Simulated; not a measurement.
{"reaction": "Zr(N(CH3)2)4 + OH → Zr(CH3NCH2)(N(CH3)2)3 + H2O", "what": "Abstraction in the gas: OH takes H from C.", "about": "One reaction of two uncharged molecules in the gas. The first is a precursor for atomic layer or chemical vapour deposition, a fragment of one or the product of its earlier exchanges, and the other a co-reactant, etchant, by-product or radical that it may meet. Such reactions run where doses overlap, and are only analogues of those on a surface. The reaction was listed by rule, so the same pair may react faster in another way, and its molecules may never have been made. Each is taken as a monomer, though some, such as BH3 and many of Al's, dimerise. Formulas show which atoms are joined, and no multiple bonds.", "method": {"program": "PySCF 2.15.1, in Gaussian basis sets with density fitting. Elements beyond Kr have scalar-relativistic core potentials, and lighter ones no relativity.", "search": "The learned potential OrbMol-v2 searched each molecule's shapes, conformers and spins. It sought the path from random guesses with the bonds half made, and by drawing the free molecules together, and followed each saddle down on both sides. Isomers of one complex are taken to interconvert freely.", "structures": "The lowest few forms of each molecule and the lowest path's saddles were relaxed in ωB97X-D3(BJ), in def2-TZVP with def2-SVP on C and H. So were that path's intermediates, and the reactants' complex and the deepest one where the potential binds them by over 34 kJ/mol, in one whole spin. That functional also gave the harmonic vibrations (by finite differences), the dipoles, the Mayer bond orders and the Hirshfeld charges, whose free atoms are spherical, spin-restricted Hartree–Fock ones.", "energies": "Single points on those structures in def2-TZVPD, with no counterpoise correction. ωB97M-V is the main method, and each molecule has the spin that is lowest in it. Open shells are unrestricted, and so is a singlet saddle, pair's complex or molecule with a partly filled d shell, where ωB97X-D3(BJ) finds that lower. Those states were tested for stability only in that functional, from which the others start. The d⁰ molecules of Cr, Ru and Os were tested too, unless a doubt says otherwise, but are taken as open shells only where all four functionals prefer that by 8 kJ/mol or more, since exact exchange favours it. Other singlet molecules are restricted and untested. r²SCAN has no exact exchange, and usually puts barriers too low. Spin–orbit coupling is left out, but for the levels of free O, OH and halogen atoms, which are from separate first-order PBE0 runs in our DFT code.", "thermal_terms": "Ideal gases at 1 bar, of rigid rotors with unscaled harmonic vibrations, each in one conformer. The entropy of modes under about 100 cm⁻¹ is damped by Grimme's formula. All the methods share these terms.", "rates": "Transition-state theory from the free reactants over each saddle, with Eckart's tunnelling. That is in series with their meeting, as hard spheres 5 Å across, and with the products' parting, by detailed balance with such a meeting (or for a single product, with its falling apart at kT/h). They're forward rates, in the limit of high pressure, with any complex in a steady state. An error of 10 kJ/mol changes one eightfold at 300 °C. The shared entropies' error can be tenfold too, and isn't in the spread."}, "known_errors": ["Against measurements on small molecules, ωB97M-V missed three of our five marks. Its reaction enthalpies are off by 7 kJ/mol on average (8%) in 27 cases with no transition metal, which passed, and by 20 (24%) in 14 with one, which missed. Its 16 rates of abstraction are off threefold on average, which passed. Its 12 other rates are off twentyfold, and their changes between like cases by 106%, which missed. The worst are its only two of transition metals: Ti(NMe2)4 with NH3 is ten million times too slow, for no known reason, and Fe(CO)4 with H2, which changes spin, 20,000 times too fast. Its 20 activation energies are off by 7 kJ/mol (42%), which missed. In that order CCSD(T), which lacks that Ti case, is off by 6%, 16%, elevenfold, eightfold and 21%. Four more cases have no calculated rate. Nearly all the rates are of silanes and germanes, and none is of Mo, W, Ru, Rh or Ir, nor of an exchange between centres, a silylation, an addition to an oxo or a transfer of O.", "In 47 random cases with a rate, most of them small, a separate search from other random starts gave one over ten times higher in 1 (2%), by 300,000 times, and over ten times lower in 2.", "DFT refines only the potential's lowest saddle for a stage, unless that fails. "], "molecules": {"Zr(N(CH3)2)4": {"spin": "singlet", "reacting_bonds": ["C–H 1.10 Å, order 0.95"], "charges_e": ["Zr +0.67", "C -0.07"], "dipole_D": 0.02, "symmetry_number": 2}, "OH": {"spin": "doublet", "dipole_D": 1.75, "symmetry_number": 1}, "Zr(CH3NCH2)(N(CH3)2)3": {"spin": "doublet", "charges_e": ["Zr +0.63"], "dipole_D": 0.55, "symmetry_number": 1}, "H2O": {"spin": "singlet", "reacting_bonds": ["O–H 0.96 Å, order 1.00"], "dipole_D": 2.05, "symmetry_number": 2}}, "reaction_enthalpy_at_298_K_kJ_mol": {"ωB97M-V": -124.7, "PW6B95-D3(BJ)": -129.7, "PBE0-D3(BJ)": -123.4, "r²SCAN-D4": -126.8, "range": "6.3 kJ/mol, 5% of their mean size", "signs": "agree"}, "of_which_zero_point_kJ_mol": 0.6, "reaction_entropy_at_298_K_J_mol_K": 6.8, "ωB97M-V_reaction_free_energy_at_1_bar_kJ_mol": {"100 °C": -127.7, "200 °C": -129.2, "300 °C": -130.8, "400 °C": -132.5}, "paths": [{"whole_spin": "doublet", "tries": 88, "path": "The lowest found. A lower one may exist.", "stages": [{"no_barrier": "On the potential the free reactants can fall together into the products' complex with no barrier. ωB97X-D3(BJ) single points at 19 places on that approach, from +9 to -152 kJ/mol over those molecules in their lowest spins, show none over 4 kJ/mol, though one between two of them wouldn't show, and that functional and basis tend to bind more than ωB97M-V does."}], "lowest_complexes_found": [{"what": "the reactants' complex", "enthalpy_over_the_free_reactants_at_298_K_kJ_mol": {"ωB97M-V": -234.9, "PW6B95-D3(BJ)": -237.5, "PBE0-D3(BJ)": -231.1, "r²SCAN-D4": -252.0, "range": "20.9 kJ/mol, 9% of their mean size", "signs": "agree"}, "entropy_at_298_K_J_mol_K": -136.2, "parting": ["C–H 1.10 Å, order 0.95"], "forming": ["O–H 2.41 Å, order 0.00"], "other_bonds_between_the_two": ["Zr–O 2.01 Å, order 0.98"], "charge_on_the_first_reactants_atoms_e": 0.26, "spin_on_them": 1.0}]}], "rates": {"no_saddle": "The methods enter only by the reaction's free energy, so their agreement says nothing of the rate's error.", "°C": [100, 200, 300, 400], "log10_rate_constant_cm3_per_molecule_and_s": {"hard spheres": [-9.3, -9.2, -9.2, -9.1]}, "ωB97M-V_log10_chance_per_collision": [0.0, 0.0, 0.0, 0.0], "ωB97M-V_limited_at_300_°C_by": "the reactants' meeting, so this is only a ceiling, and the need to line up can make the real rate far lower"}, "run_times": ["search over shapes, conformers and spins, with the learned potential OrbMol-v2, 2 runs (36 to 37 atoms): 177 to 260 s each on 16 vCPUs (AMD EPYC).", "ωB97X-D3(BJ) relaxations and vibrations, and single points in four functionals, in PySCF, 2 runs (36 to 37 atoms): 5,723 to 8,471 s each on 16 vCPUs (AMD EPYC).", "search over shapes, conformers and spins, with the learned potential OrbMol-v2, 2 runs (2 to 3 atoms): 9 to 13 s each on 4 vCPUs (Intel Xeon).", "ωB97X-D3(BJ) relaxations and vibrations, and single points in four functionals, in PySCF, 2 runs (2 to 3 atoms): 7 to 18 s each on 4 vCPUs (AMD EPYC).", "search for a reaction's path, with the learned potential OrbMol-v2 (39 atoms): 2,851 s on 16 vCPUs (AMD EPYC).", "ωB97X-D3(BJ) single points along a path, in PySCF (39 atoms): 2,231 s on 32 vCPUs (AMD EPYC).", "ωB97X-D3(BJ) relaxation of a complex, its vibrations, and single points in four functionals, in PySCF (39 atoms): 7,659 s on 32 vCPUs (AMD EPYC)."]}